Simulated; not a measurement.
{"reaction": "TaBr5 + CH3OH → Ta(CH3O)Br4 + HBr", "what": "Protolysis in the gas: the CH3O of CH3OH takes the place of Br on Ta, and that leaves with its H.", "about": "One reaction of two uncharged molecules in the gas. The first is a precursor for atomic layer or chemical vapour deposition, a fragment of one or the product of its earlier exchanges, and the other a co-reactant, etchant, by-product or radical that it may meet. Such reactions run where doses overlap, and are only analogues of those on a surface. The reaction was listed by rule, so the same pair may react faster in another way, and its molecules may never have been made. Each is taken as a monomer, though some, such as BH3 and many of Al's, dimerise. Formulas show which atoms are joined, and no multiple bonds.", "method": {"program": "PySCF 2.15.1, in Gaussian basis sets with density fitting. Elements beyond Kr have scalar-relativistic core potentials, and lighter ones no relativity.", "search": "The learned potential OrbMol-v2 searched each molecule's shapes, conformers and spins. It sought the path from random guesses with the bonds half made, and by drawing the free molecules together, and followed each saddle down on both sides. Isomers of one complex are taken to interconvert freely.", "structures": "The lowest few forms of each molecule and the lowest path's saddles were relaxed in ωB97X-D3(BJ), in def2-TZVP with def2-SVP on C and H. So were that path's intermediates, and the reactants' complex and the deepest one where the potential binds them by over 34 kJ/mol, in one whole spin. That functional also gave the harmonic vibrations (by finite differences), the dipoles, the Mayer bond orders and the Hirshfeld charges, whose free atoms are spherical, spin-restricted Hartree–Fock ones.", "energies": "Single points on those structures in def2-TZVPD, with no counterpoise correction. ωB97M-V is the main method, and each molecule has the spin that is lowest in it. Open shells are unrestricted, and so is a singlet saddle, pair's complex or molecule with a partly filled d shell, where ωB97X-D3(BJ) finds that lower. Those states were tested for stability only in that functional, from which the others start. The d⁰ molecules of Cr, Ru and Os were tested too, unless a doubt says otherwise, but are taken as open shells only where all four functionals prefer that by 8 kJ/mol or more, since exact exchange favours it. Other singlet molecules are restricted and untested. r²SCAN has no exact exchange, and usually puts barriers too low. Spin–orbit coupling is left out, but for the levels of free O, OH and halogen atoms, which are from separate first-order PBE0 runs in our DFT code.", "CCSD(T)": "On restricted Hartree–Fock orbitals with a frozen core, in def2-TZVPP, plus MP2's change on going to def2-QZVPP. It isn't extrapolated to a complete basis. Transition metals' outer s and p shells, and the d shells of Ga to Br and In to I, are correlated in these valence bases with no counterpoise correction, which overbinds their saddles and complexes (by up to 26 kJ/mol, or 39%, in a few tests in MP2).", "thermal_terms": "Ideal gases at 1 bar, of rigid rotors with unscaled harmonic vibrations, each in one conformer. The entropy of modes under about 100 cm⁻¹ is damped by Grimme's formula. All the methods share these terms.", "rates": "Transition-state theory from the free reactants over each saddle, with Eckart's tunnelling. That is in series with their meeting, as hard spheres 5 Å across, and with the products' parting, by detailed balance with such a meeting (or for a single product, with its falling apart at kT/h). They're forward rates, in the limit of high pressure, with any complex in a steady state. An error of 10 kJ/mol changes one eightfold at 300 °C. The shared entropies' error can be tenfold too, and isn't in the spread."}, "known_errors": ["Against measurements on small molecules, ωB97M-V missed three of our five marks. Its reaction enthalpies are off by 7 kJ/mol on average (8%) in 27 cases with no transition metal, which passed, and by 20 (24%) in 14 with one, which missed. Its 16 rates of abstraction are off threefold on average, which passed. Its 12 other rates are off twentyfold, and their changes between like cases by 106%, which missed. The worst are its only two of transition metals: Ti(NMe2)4 with NH3 is ten million times too slow, for no known reason, and Fe(CO)4 with H2, which changes spin, 20,000 times too fast. Its 20 activation energies are off by 7 kJ/mol (42%), which missed. In that order CCSD(T), which lacks that Ti case, is off by 6%, 16%, elevenfold, eightfold and 21%. Four more cases have no calculated rate. Nearly all the rates are of silanes and germanes, and none is of Mo, W, Ru, Rh or Ir, nor of an exchange between centres, a silylation, an addition to an oxo or a transfer of O.", "In 47 random cases with a rate, most of them small, a separate search from other random starts gave one over ten times higher in 1 (2%), by 300,000 times, and over ten times lower in 2.", "DFT refines only the potential's lowest saddle for a stage, unless that fails. "], "molecules": {"TaBr5": {"spin": "singlet", "reacting_bonds": ["Ta–Br 2.46 Å, order 1.15"], "charges_e": ["Ta +0.48"], "dipole_D": 0.01, "symmetry_number": 6}, "CH3OH": {"spin": "singlet", "reacting_bonds": ["H–O 0.96 Å, order 0.98"], "dipole_D": 1.78, "symmetry_number": 1}, "Ta(CH3O)Br4": {"spin": "singlet", "reacting_bonds": ["Ta–O 1.84 Å, order 1.27"], "charges_e": ["Ta +0.56"], "dipole_D": 4.19, "symmetry_number": 1}, "HBr": {"spin": "singlet", "reacting_bonds": ["H–Br 1.42 Å, order 0.99"], "dipole_D": 0.95, "symmetry_number": 1}}, "reaction_enthalpy_at_298_K_kJ_mol": {"ωB97M-V": -47.9, "PW6B95-D3(BJ)": -36.3, "PBE0-D3(BJ)": -35.2, "r²SCAN-D4": -43.2, "CCSD(T)": -45.3, "range": "12.7 kJ/mol, 31% of their mean size", "signs": "agree"}, "of_which_zero_point_kJ_mol": -10.0, "reaction_entropy_at_298_K_J_mol_K": 0.1, "ωB97M-V_reaction_free_energy_at_1_bar_kJ_mol": {"100 °C": -47.6, "200 °C": -47.2, "300 °C": -46.9, "400 °C": -46.6}, "paths": [{"whole_spin": "singlet", "tries": 192, "path": "The lowest found. A lower one may exist.", "stages": [{"saddle_between": "the reactants' complex and the products' complex, by descents in DFT", "imaginary_mode_cm-1": "701i", "enthalpy_over_the_free_reactants_at_298_K_kJ_mol": {"ωB97M-V": -12.6, "PW6B95-D3(BJ)": -6.3, "PBE0-D3(BJ)": -10.1, "r²SCAN-D4": -18.4, "range": "12.1 kJ/mol, 102% of their mean size", "signs": "agree"}, "of_which_zero_point_kJ_mol": -10.1, "entropy_at_298_K_J_mol_K": -157.0, "parting": ["Ta–Br 2.84 Å, order 0.49", "H–O 1.44 Å, order 0.20"], "forming": ["Ta–O 1.97 Å, order 0.87", "H–Br 1.55 Å, order 0.71"], "charge_on_the_first_reactants_atoms_e": -0.04, "structure_Å": "Ta 0.00 0.00 0.00; Br 1.03 -2.11 -0.49; Br 1.89 0.89 1.31; Br -0.95 2.67 0.08; Br -1.27 -0.42 2.05; Br -2.04 -0.47 -1.33; C 0.72 0.73 -2.96; H -0.30 0.64 -3.37; H 1.27 1.54 -3.46; H 1.25 -0.23 -3.10; O 0.64 1.02 -1.56; H -0.05 2.18 -1.09"}], "lowest_complexes_found": [{"what": "the reactants' complex", "enthalpy_over_the_free_reactants_at_298_K_kJ_mol": {"ωB97M-V": -87.0, "PW6B95-D3(BJ)": -80.4, "PBE0-D3(BJ)": -78.2, "r²SCAN-D4": -79.3, "range": "8.8 kJ/mol, 11% of their mean size", "signs": "agree"}, "entropy_at_298_K_J_mol_K": -146.7, "parting": ["Ta–Br 2.50 Å, order 1.03", "H–O 0.97 Å, order 0.92"], "forming": ["Ta–O 2.27 Å, order 0.38", "H–Br 2.57 Å, order 0.02"], "charge_on_the_first_reactants_atoms_e": -0.21}]}], "rates": {"°C": [100, 200, 300, 400], "log10_rate_constant_cm3_per_molecule_and_s": {"ωB97M-V": [-12.9, -13.2, -13.3, -13.3], "PW6B95-D3(BJ)": [-13.8, -13.9, -13.8, -13.8], "PBE0-D3(BJ)": [-13.3, -13.4, -13.5, -13.5], "r²SCAN-D4": [-12.1, -12.5, -12.7, -12.9], "range": [1.7, 1.4, 1.1, 0.9]}, "ωB97M-V_log10_chance_per_collision": [-3.5, -3.8, -4.0, -4.1], "ωB97M-V_limited_at_300_°C_by": "a saddle", "ωB97M-V_tunnelling_factor_at_the_highest_saddle": [1.0, 1.0, 1.0, 1.0]}, "doubts": ["Some of these results are doubtful; see the notes after them."], "notes_on_the_results": {"doubts": ["Its highest saddle lies below the free reactants in electronic energy, where transition-state theory overstates the rate. No barrier was sought on the way into the complex before it."]}, "run_times": ["search over shapes, conformers and spins, with the learned potential OrbMol-v2, 4 runs (2 to 10 atoms): 12 to 43 s each on 4 vCPUs (AMD EPYC).", "ωB97X-D3(BJ) relaxations and vibrations, and single points in four functionals, in PySCF, 2 runs (6 to 10 atoms): 1,615 to 2,330 s each on 8 vCPUs (AMD EPYC, Intel Xeon).", "ωB97X-D3(BJ) relaxations and vibrations, and single points in four functionals, in PySCF, 2 runs (2 to 6 atoms): 10 to 31 s each on 4 vCPUs (AMD EPYC).", "search for a reaction's path, with the learned potential OrbMol-v2, 2 runs (12 atoms): 207 to 411 s each on 16 vCPUs (AMD EPYC).", "ωB97X-D3(BJ) saddle search and vibrations, and single points in four functionals, in PySCF (12 atoms): 3,776 s on 16 vCPUs (AMD EPYC).", "ωB97X-D3(BJ) relaxation of a complex, its vibrations, and single points in four functionals, in PySCF (12 atoms): 1,203 s on 16 vCPUs (AMD EPYC).", "CCSD(T) in a triple-zeta basis, and MP2 in that and a quadruple-zeta one, in PySCF, 2 runs (6 to 10 atoms): 2,667 to 3,405 s each on 32 vCPUs (AMD EPYC, Intel Xeon).", "CCSD(T) in a triple-zeta basis, and MP2 in that and a quadruple-zeta one, in PySCF, 2 runs (2 to 6 atoms): 6 to 21 s each on 4 vCPUs (AMD EPYC)."]}